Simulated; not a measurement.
{"series": "Pairs of S on a site of C with a defect between the sites in 4H-SiC, at the charge +1", "what_changes": "the partner", "about": "These values are gathered from the members' own records, and the series may have further members that aren't given here. A pair of members is compared in the methods that have both. The methods disagree on it if two put it in opposite orders, each by more than any stated margin, and it's otherwise too close to tell if one is within that margin. Signs are counted likewise. A percentage is null where the mean size is within the margin. Agreement between methods doesn't show that they're right.", "quantities": [{"quantity": "the relaxation volume with the Fermi level tied to the conduction band's edge, in Å³", "methods_and_checks": ["Plane-wave PAW DFT, from supercells' stresses, with each method on its own lattice. Against measurements, and as a share of their mean size, HSE06 missed the volumes of 12 dopants in Si, Ge, GaAs and diamond by 20% on average, the pressure shifts of 16 levels in Si, Ge, GaAs and InP by 19%, and the traceless dipoles of 6 defects in Si and diamond by 26%, with every clear sign right. Most of those levels' shifts are largely the band's own. No other host was checked, and so no oxide or nitride."], "members": [{"member": "an interstitial C", "note": "At the charge +1 the two parts aren't bonded to each other, but lie on opposite sides of one Si.", "HSE06": 23.1, "DD-r²SCAN": 23.3, "r²SCAN": 23.5}, {"member": "an interstitial F", "HSE06": 17.5, "DD-r²SCAN": 17.8, "r²SCAN": 18.1}, {"member": "an interstitial H", "HSE06": 12.5, "DD-r²SCAN": 12.7, "r²SCAN": 12.8}, {"member": "an interstitial N", "note": "At the charge +1 the two parts aren't bonded to each other, but lie on opposite sides of one Si.", "HSE06": 20.3, "DD-r²SCAN": 20.5, "r²SCAN": 20.8}], "agreement": {"margin": 0.7, "all methods": {"on_each_member's_sign": {"agree": 4, "disagree": 0}, "on_each_pair's_order": {"agree": 6, "disagree": 0}}, "DD-r²SCAN against HSE06": {"on_each_member's_sign": {"agree": 4, "disagree": 0}, "on_each_pair's_order": {"agree": 6, "disagree": 0}, "mean_difference": 0.225, "mean_absolute_difference_as_percent_of_the_mean_size": 1.2, "mean_absolute_difference_in_changes_between_members_as_percent_of_their_mean_size": 0.9}, "r²SCAN against HSE06": {"on_each_member's_sign": {"agree": 4, "disagree": 0}, "on_each_pair's_order": {"agree": 6, "disagree": 0}, "mean_difference": 0.45, "mean_absolute_difference_as_percent_of_the_mean_size": 2.5, "mean_absolute_difference_in_changes_between_members_as_percent_of_their_mean_size": 2.9}}}]}